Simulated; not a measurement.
{"series": "Adsorption of the radicals CH3, NH2, OH and F on chlorinated rutile TiO₂(110), with 2.6 terminal Cl and 2.6 bridging Cl per nm²", "what_changes": "the element", "about": "These values are gathered from the members' own records, and the series may have further members that aren't given here. A pair of members is compared in the methods that have both. The methods disagree on it if two put it in opposite orders, each by more than any stated margin, and it's otherwise too close to tell if one is within that margin. Signs are counted likewise. A percentage is null where the mean size is within the margin. Agreement between methods doesn't show that they're right.", "quantities": [{"quantity": "adsorption energy, in eV", "methods_and_checks": ["Plane-wave PAW DFT, with one adsorbate in a periodic slab's cell. A learned potential proposed the poses, r²SCAN+rVV10 relaxed the best, and the other functionals took its lowest structure, which they relaxed again on metals and left as it was elsewhere, so another form may be lower in them. Each value is for the lowest structure found in which the adsorbate stays whole, counted from the clean slab and the free adsorbate, and is negative for binding. A member that reacted in every start, or in effect in its lowest structure, is missing. Reactions weren't searched for and no barrier was calculated, so a member with no remark on a lower product may be only metastable too. Members can also differ in their cell, as each one's coverage shows, and unlike surfaces in their slab's thickness and in how fully they're ended."], "members": [{"member": "NH2", "note": "0.9 per nm²; N bonded to the surface's Ti at 2.14 Å, hydrogen-bonded; its class is unchecked against measurements", "r²SCAN+rVV10": -1.54, "rev-vdW-DF2": -1.47, "RPBE-D3": -1.27, "HSE06-D3": -1.48, "ωB97M-V": -1.48}, {"member": "OH", "note": "0.9 per nm²; O bonded to the surface's Ti at 1.96 Å, hydrogen-bonded, with 2 Ti–Cl bonds of the slab opened, reaching below the outermost atoms; its class is unchecked against measurements", "r²SCAN+rVV10": -2.39, "rev-vdW-DF2": -2.53, "RPBE-D3": -2.08, "HSE06-D3": -2.19, "ωB97M-V": -2.18}, {"member": "F", "note": "0.9 per nm²; F bonded to the surface's Ti at 1.95 Å, with 2 Ti–Cl bonds of the slab opened, reaching below the outermost atoms; its class is unchecked against measurements", "r²SCAN+rVV10": -3.36, "rev-vdW-DF2": -3.52, "RPBE-D3": -2.99, "HSE06-D3": -2.99, "ωB97M-V": -3.03}], "agreement": {"margin": 0.05, "all methods": {"on_each_member's_sign": {"agree": 3, "disagree": 0}, "on_each_pair's_order": {"agree": 3, "disagree": 0}}, "rev-vdW-DF2 against r²SCAN+rVV10": {"on_each_member's_sign": {"agree": 3, "disagree": 0}, "on_each_pair's_order": {"agree": 3, "disagree": 0}, "mean_difference": -0.0767, "mean_absolute_difference_as_percent_of_the_mean_size": 5.1, "mean_absolute_difference_in_changes_between_members_as_percent_of_their_mean_size": 12.6}, "RPBE-D3 against r²SCAN+rVV10": {"on_each_member's_sign": {"agree": 3, "disagree": 0}, "on_each_pair's_order": {"agree": 3, "disagree": 0}, "mean_difference": 0.317, "mean_absolute_difference_as_percent_of_the_mean_size": 13.0, "mean_absolute_difference_in_changes_between_members_as_percent_of_their_mean_size": 5.5}, "HSE06-D3 against r²SCAN+rVV10": {"on_each_member's_sign": {"agree": 3, "disagree": 0}, "on_each_pair's_order": {"agree": 3, "disagree": 0}, "mean_difference": 0.21, "mean_absolute_difference_as_percent_of_the_mean_size": 8.6, "mean_absolute_difference_in_changes_between_members_as_percent_of_their_mean_size": 17.0}, "ωB97M-V against r²SCAN+rVV10": {"on_each_member's_sign": {"agree": 3, "disagree": 0}, "on_each_pair's_order": {"agree": 3, "disagree": 0}, "mean_difference": 0.2, "mean_absolute_difference_as_percent_of_the_mean_size": 8.2, "mean_absolute_difference_in_changes_between_members_as_percent_of_their_mean_size": 14.8}}}]}